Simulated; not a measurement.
{"title": "Diffusion of Be through HfB₂, as an interstitial", "series": ["Be in conducting borides, oxides and phosphides, between the sites", "Guests in HfB₂, between the sites"], "method": "Plane-wave PAW DFT in our DFT code, in a neutral periodic cell of the ideal crystal, of fixed size, at 0 K, with no zero-point energy or spin–orbit coupling. The learned potential PET-OMat-S 1.0 proposed starting structures, and gives none of the values. r²SCAN relaxed them with quicker settings: a 2×2×2 k-mesh, a smearing of 0.2 eV, coarser grids, larger cores for a host's late metals, and plane waves that fade out around 390 eV. r²SCAN's energies are single points at those structures, on a 5×5×5 mesh (interpolated from a coarser one) with that cutoff at 390 eV and a search for lower electronic and magnetic states, and are extrapolated from a smearing of 0.1 eV to none. PBEsol, RPBE and optB86b-vdW gave single points on the coarse mesh, with spin only where r²SCAN has moments and with those structures stretched to each one's own lattice, and take r²SCAN's correction for the mesh.", "search": "The potential found 21 forms and tried 64 paths between them. r²SCAN then made 25 relaxations, screened the saddles that could matter by single points, and made 16 climbing-image elastic bands, from bent starts. No saddle's vibrations were calculated. The search lets the guest push out a host atom that stays near, but adds no other defect to the ideal crystal. This is diffusion through the perfect lattice, while in a real film grain boundaries are often much faster.", "definitions": "The migration barrier is the highest saddle of the lowest path found on which the guest can travel without end, over the defect's lowest form. The highest saddle over the guest's own element is the solution energy plus the barrier. The guest comes from hexagonal close-packed Be. A relaxation volume is by how much the defect would swell the crystal at a fixed shape (which the bulk modulus also assumes), and directions are on the conventional cell's three axes.", "known_errors": "Interstitials' barriers in compounds haven't been checked against measurements. In tests, a final mesh 1.6 times as dense moved 9 barriers by 0.01 eV on average (0.4% of their size, and 0.03 eV at most), and 21 vacancies' formation energies by 0.03 eV on average (1.4% of their size, and 0.13 eV at most). Cells of twice the size moved 14 barriers by 0.09 eV on average (3.0% of their size, and 0.39 eV at most), and 12 vacancies' formation energies by 0.07 eV on average (2.3% of their size, and 0.29 eV at most). VASP in our DFT code's place moved 7 barriers by 0.01 eV on average (0.3% of their size, and 0.02 eV at most), and 4 vacancies' formation energies by 0.01 eV on average (0.3% of their size, and 0.02 eV at most). The search can miss a lower path or form. Of 53 routes that a test searched again, twice as hard and with other potentials, 4 ended with a saddle or a resting form over 0.1 eV lower, and 2 with one that much higher, by up to 23% of the barrier. ", "host": {"name": "HfB₂", "structure": "AlB₂ type", "space_group": "P6/mmm (191)", "r²SCAN lattice constants, Å": [3.137, 3.137, 3.479], "r²SCAN bulk modulus, GPa": 258, "supercell": "192 sites, at least 12.55 Å from their images", "formation energy, eV per atom": {"r²SCAN": -1.07, "PBEsol": -1.08, "RPBE": -0.98, "optB86b-vdW": -1.04}, "r²SCAN mean Bader charges, e": {"Hf": 1.7, "B": -0.85}, "r²SCAN chemical potentials, in eV from the pure elements'": {"Hf-rich": {"Hf": 0.0, "B": -1.6}, "B-rich": {"Hf": -3.21, "B": 0.0}}}, "values": {"migration barrier, eV": {"r²SCAN": 1.54, "PBEsol": 1.2, "RPBE": 1.61, "optB86b-vdW": 1.43}, "solution energy, eV": {"r²SCAN": 6.44, "PBEsol": 6.5, "RPBE": 6.05, "optB86b-vdW": 6.22}, "highest saddle over the guest's own element, eV": {"r²SCAN": 7.98, "PBEsol": 7.7, "RPBE": 7.66, "optB86b-vdW": 7.65}, "directions": "That barrier is for travel within the (0 0 1) plane or any equivalent.", "migration barrier in all three dimensions (an upper bound), eV": {"r²SCAN": 1.76, "PBEsol": 1.54, "RPBE": 1.76, "optB86b-vdW": 1.67}, "with the guest never resting on a host atom's site": {"lowest such form over the lowest of all, eV": {"r²SCAN": 0.37, "PBEsol": 0.2, "RPBE": 0.47, "optB86b-vdW": 0.38}, "migration barrier from that form, eV": {"r²SCAN": 1.17, "PBEsol": 1.0, "RPBE": 1.14, "optB86b-vdW": 1.05}}, "agreement": "r²SCAN, PBEsol, RPBE and optB86b-vdW put the migration barrier from 1.20 to 1.61 eV, a spread of 27% of r²SCAN's value."}, "rates": {"about": "Each is log₁₀ of a rate in s⁻¹, as ν exp(−E/kT) with that functional's energy. ν is 12 THz, the frequency in a sine-shaped well of the limiting hop's r²SCAN height, length and mass. That leaves out the entropy and the number of equivalent hops, which can add two or more decades, and an error of 0.1 eV is 0.75 decades at 400 °C.", "one interstitial's passages over the highest saddle": {"100 °C": {"r²SCAN": -7.8, "PBEsol": -3.2, "RPBE": -8.7, "optB86b-vdW": -6.2}, "400 °C": {"r²SCAN": 1.5, "PBEsol": 4.1, "RPBE": 1.0, "optB86b-vdW": 2.4}, "800 °C": {"r²SCAN": 5.8, "PBEsol": 7.4, "RPBE": 5.5, "optB86b-vdW": 6.4}}}, "the lowest form, in r²SCAN": {"form": "The guest is on a site of B, 0.08 Å from its centre. Empty or shared site: B (1.7 Å from the guest). An atom of B (1.9 Å from the guest) lies off the sites, 1.41 Å from an atom of B. An atom of B (1.9 Å from the guest) lies off the sites, 1.41 Å from an atom of B.", "guest's nearest atoms' distances, Å": {"B": [1.92, 1.92, 1.93, 1.94]}, "guest's moment, μB": 0.0, "relaxation volume, Å³": 16.3, "atoms around the guest (x y z from it, Å)": "B -1.64 -1.00 0.00; B 1.64 -1.00 0.00; B -0.70 1.80 0.00; B 0.71 1.81 0.00; Hf 0.00 -1.88 -1.74; Hf 0.00 -1.88 1.74; Hf 1.67 0.81 -1.80; Hf -1.67 0.81 1.80; Hf 1.67 0.81 1.80; Hf -1.67 0.80 -1.80; B 3.20 -0.09 0.00; B -3.20 -0.09 0.00; B 1.58 -2.79 0.00; B -1.58 -2.79 0.00; B -1.92 2.72 0.00; B 1.92 2.73 0.00; B 0.00 -0.08 -3.47; B 0.00 -0.08 3.47"}, "the highest saddle, in r²SCAN": {"on a hop in which": "the guest moves 1.24 Å", "guest's nearest atoms' distances, Å": {"B": [1.73, 1.95, 2.08], "Hf": [2.03, 2.03, 2.19]}, "guest's Bader charge, e": 1.24, "guest's Bader volume, Å³": 2.5, "guest's moment, μB": 0.0, "relaxation volume, Å³": 10.1, "atoms around the guest (x y z from it, Å)": "B 0.25 -0.13 1.71; B 0.21 -0.11 -1.93; Hf -1.59 -1.22 -0.30; Hf 0.28 1.99 -0.30; B -1.31 0.77 1.43; Hf 1.89 -1.08 -0.27; B 0.21 -1.93 1.48; B 1.79 0.80 1.48; B -1.36 0.80 -2.00; B 0.20 -1.95 -2.01; B 1.80 0.82 -2.01; B -2.92 -0.13 1.48; B -1.34 2.61 1.48; Hf -2.92 1.69 -0.26; B -1.37 -2.85 1.50"}, "path": {"about": "Energies here are r²SCAN's with the quicker settings, over form A, which is the lowest with the final ones. These hops can be repeated without end, and each round advances the guest by 1.57 Å along [1 1 0] on average.", "forms": {"A": {"energy, eV": 0.0, "form": "The guest is on a site of B, 0.08 Å from its centre. Empty or shared site: B (1.7 Å from the guest). An atom of B (1.9 Å from the guest) lies off the sites, 1.41 Å from an atom of B. An atom of B (1.9 Å from the guest) lies off the sites, 1.41 Å from an atom of B."}, "B": {"energy, eV": 1.2, "form": "The guest lies off the sites, 1.57 Å from the nearest."}, "C": {"energy, eV": 1.21, "form": "The guest lies off the sites, 0.89 Å from the nearest. Empty or shared site: B (0.9 Å from the guest). An atom of B lies off the sites, 1.58 Å from the guest."}}, "hops": [{"from": "B", "to": "C", "in which": "the guest moves 1.24 Å", "top, eV": 1.49}, {"from": "C", "to": "B", "in which": "the guest moves 1.24 Å", "top, eV": 1.49}]}, "run_times": ["r²SCAN relaxation of the perfect supercell, in our DFT code (192 atoms): 156 s on 16 vCPUs (AMD EPYC).", "r²SCAN single points at the full cutoff, on the fine mesh with a search for lower electronic states, and on the coarse mesh, in our DFT code (192 atoms): 618 s on 32 vCPUs (AMD EPYC).", "single points in PBEsol, RPBE, optB86b-vdW, in our DFT code (192 atoms): 311 s on 8 vCPUs (AMD EPYC).", "relaxations of a reference crystal or molecule in each functional, in our DFT code, 8 runs (2 to 36 atoms): 5 to 49 s each on 8 vCPUs (AMD EPYC).", "a search for forms and paths with the learned potential PET-OMat-S 1.0, which only proposes structures (193 atoms): 3,351 s on 8 vCPUs (AMD EPYC).", "a stretch of the search for the lowest path, which is many r²SCAN relaxations and elastic bands, in our DFT code (193 atoms): 812 s on one H100.", "r²SCAN single points at the full cutoff, on the fine mesh with a search for lower electronic states, and on the coarse mesh, in our DFT code, 4 runs (193 atoms): 41 to 54 s each on one H100.", "single points in PBEsol, RPBE, optB86b-vdW, in our DFT code (193 atoms): 31 s on one H100."]}